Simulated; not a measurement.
{"formula": "Mn2GaV2Se8", "space_group": "Imm2", "property": "magnetic ground state among collinear orders", "method": {"name": "r²SCAN", "program": "dft", "known_error": "On metals of V to Ni other than oxides and halides in our tests, it told rightly whether a magnet has a net moment or is an antiferromagnet in 82 of 96, made strong magnets' net moments 14% too large on average, and gave moments to 13 of 22 that have no magnetic order. Its competing phases and elements may have used any of our builds. Put on one zero, their energies agreed within 0.13 meV per atom in nine of ten, but about one magnetic run in fifty ended in another state."}, "notes": ["The moments are spins alone, and a site's is that within a sphere whose radius is about 0.4 of its atom's shortest bond.", "A label such as Se1 counts that element's sites, in the structure's order.", "The polarisation is averaged over about 0.1 eV.", "Moments that are too large can reverse the polarisation's sign, as they do in iron.", "Without a U, r²SCAN can turn an insulating sulfide or selenide with moments into a metal, as r²SCAN did GaV₄S₈ in our tests, though most such metals had no gap in HSE06 either.", "r²SCAN can give a metal moments that are too large, or that the real one lacks, and can choose the wrong order."], "caution": "Some of these results are doubtful; see the notes after them.", "structure": {"cell": {"a": 7.288, "b": 7.392, "c": 10.63}, "sites": [["Mn", "4d", 0, 0.2401, 0], ["Ga", "2a", 0, 0, 0.3736], ["V", "4c", 0.2156, 0, 0.7624], ["Se", "4c", 0.237, 0, -0.0026], ["Se", "4c", 0.2623, 0, 0.5157], ["Se", "4d", 0, 0.2516, 0.7606], ["Se", "4d", 0, 0.2752, 0.2494]], "relaxed_in": "r²SCAN", "starting_structure": "a guess, made by putting other elements into another crystal's structure, and relaxing or resizing it with learned potentials"}, "values": {"magnetic_order": "ferromagnetic", "kind_of_order_is_decided_in_this_method": true, "net_moment_μB_per_formula_unit": 11.0, "magnetisation_T": 0.45, "site_moments_μB": {"Mn": 3.74, "Ga": 0.04, "V": 1.77, "Se1": -0.16, "Se2": -0.07, "Se3": -0.18, "Se4": -0.05}, "spin_polarisation_at_fermi_level_percent": 99, "list_of_orders": [{"order": "parallel spins", "energy_meV_per_magnetic_atom": 0}, {"order": "spins opposed in none of the V–V pairs at 3.14 Å, none of the Mn–V pairs at 3.46 Å, all of the Mn–Mn pairs at 3.84 Å, half of the Mn–V pairs at 3.97 Å and none of the V–V pairs at 4.15 Å", "energy_meV_per_magnetic_atom": 29}, {"order": "spins opposed in none of the V–V pairs at 3.14 Å, none of the Mn–V pairs at 3.46 Å, all of the Mn–Mn pairs at 3.84 Å, half of the Mn–V pairs at 3.97 Å and all of the V–V pairs at 4.15 Å", "energy_meV_per_magnetic_atom": 33}, {"order": "Mn opposed to V (spins opposed in none of the V–V pairs at 3.14 Å, all of the Mn–V pairs at 3.46 Å, none of the Mn–Mn pairs at 3.84 Å, all of the Mn–V pairs at 3.97 Å and none of the V–V pairs at 4.15 Å)", "energy_meV_per_magnetic_atom": 129}, {"order": "spins opposed in all of the V–V pairs at 3.14 Å, half of the Mn–V pairs at 3.46 Å, all of the Mn–Mn pairs at 3.84 Å, half of the Mn–V pairs at 3.97 Å and all of the V–V pairs at 4.15 Å", "energy_meV_per_magnetic_atom": 166}]}, "ground_state": {"method": "r²SCAN", "program": "dft", "energy_above_hull_meV_per_atom": 6}, "notes_on_the_results": {"notes": ["By their coarse meshes of k-points, the list's energies can be several meV off.", "This is the lowest state found from 11 collinear starts. The list's distances and energies, per Mn or V atom, are from rougher runs with fewer k-points, on the structure relaxed from parallel spins. With the two compared states relaxed and with the full k-points, the best other state lies 25 meV per Mn or V atom higher. The list leaves out further states, from +37 up.", "The minority spin has a gap of 0.45 eV, with the Fermi level within 0.05 eV of its upper edge."]}}